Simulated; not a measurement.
{"material": "P-3m1 Hf₂N₂S(0001) on F-43m BP(110)", "family": "junctions of semiconductors and insulators", "design": {"substrate": "BP", "film": "Hf2N2S", "fit": 1}, "method": "One abrupt interface between two stoichiometric slabs in vacuum, at 0 K, with the film strained to the substrate. Indices are on the axes of each space group's standard setting. Each crystal was relaxed beforehand in r²SCAN+rVV10 in VASP. The learned potential PET-MAD ranked its faces and endings, and with D3 chose the arrangement, and but for magnetic metals and some other magnets set the film's thinning and inner displacements and each slab's far face, which DFT holds as they are. r²SCAN+rVV10 in our DFT code (PAW, 480 eV, dipole correction) relaxed up to 6 Å on each side of the interface, and the same atoms of each slab alone, for up to three pairs of endings. The values are those of the pair with the highest work of separation less the cost of its two cuts, which is the potential's less what the bare slabs gain in DFT. Band edges are those of the unstrained bulk crystals in HSE06, plus any spin–orbit shift from r²SCAN in VASP, lined up by the atoms' potentials in each slab's middle, and followed to the interface along any field there.", "check_against_measurements": {"summary": "The valence offsets were compared with published measurements on 103 pairs, whatever face was measured, and the conduction offsets on 40, many of them derived from measured gaps. They were 0.91 and 0.93 eV off (root mean square). Half of the valence offsets were within 0.38 eV, but 19 missed by over 1 eV, and the worst by 3.9 eV. Sorted afterwards, those with a face that is said to be made neutral by a partly filled plane, or with a warning of a field, did no better than predicting no change, and those with a gap of over 6 eV were about 1.2 eV off. The work and the dipole are unchecked. About a fifth of the library was added after this comparison: most of its magnets, ordered alloys and semimetals, every crystal of over 24 atoms, and those with Pr, Nd or a noble gas.", "properties": {"valence offset": {"bar": "missed, with a mean error in a change of 0.92 eV, against a bar of 0.35 and 1.76 for predicting no change", "least_change_taken_as_resolved": "0.95 eV"}, "conduction offset": {"bar": "missed, with a mean error in a change of 0.70 eV, against a bar of 0.35 and 1.42 for predicting no change", "least_change_taken_as_resolved": "0.95 eV"}}}, "known_limit": "Our DFT code often warns that a k-mesh, which is shifted off Γ, lacks the crystal's symmetry. For 107 bulk crystals with that warning, the HSE06 gaps were within 0.1 eV of VASP's. Its effect on the slabs is untested.", "warnings": ["Nothing tests how far the two crystals would react in time, or whether this interface could be grown. Other faces, endings or oxygen contents can give very different values."], "substrate": {"formula": "BP", "space_group": "F-43m", "lattice_lengths_A": [4.527, 4.527, 4.527], "face": "(110)", "cells_in_the_ending": 1, "outer_planes_before_relaxing": "BP, BP at 1.6 Å", "on_the_relaxed_bare_face": "each element's outermost atom lies at a depth of 0.0 Å for P and 0.5 Å for B", "hse06_gap_eV": 1.95, "r2scan_rvv10_gap_without_spin_orbit_coupling_eV": 1.38, "spin_orbit_coupling_included": false, "bare_ionisation_energy_eV": 6.09, "bare_electron_affinity_eV": 4.14}, "film": {"formula": "Hf2N2S", "space_group": "P-3m1", "lattice_lengths_A": [3.571, 3.571, 6.394], "face": "(0001)", "cells_in_the_ending": 1, "outer_planes_before_relaxing": "N, Hf at 0.4 Å, S at 2.3 Å", "on_the_relaxed_bare_face": "each element's outermost atom lies at a depth of 0.0 Å for N, 0.5 Å for Hf and 2.4 Å for S", "note": "The lattice lengths are the unstrained crystal's, and the bare levels the strained film's.", "hse06_gap_eV": 1.75, "r2scan_rvv10_gap_without_spin_orbit_coupling_eV": 1.18, "spin_orbit_coupling_included": true, "bare_ionisation_energy_eV": 6.03, "bare_electron_affinity_eV": 4.29}, "fit": "5 cells of Hf₂N₂S(0001) on 4 of BP(110), with [1-100] along [1-10], in 58.0 Å² and 212 atoms; the film is strained by +3.5% and +1.4% in the plane and −1.5% along its normal", "values": {"valence_offset_eV": -1.1, "conduction_offset_eV": -1.3, "work_of_separation_J_per_m2": 1.66, "shortest_distance_across_A": 1.52, "interface_dipole_eV": -1.15, "alignment": "staggered (type II), with the lower conduction edge in Hf₂N₂S and the higher valence edge in BP"}, "standard_errors": {}, "definitions": {"valence_offset_eV": "The film's valence edge less the substrate's.", "conduction_offset_eV": "The film's conduction edge less the substrate's.", "work_of_separation_J_per_m2": "The energy to part the interface into two relaxed slabs, with the film still strained.", "shortest_distance_across_A": "The shortest distance between an atom of the substrate and one of the film.", "interface_dipole_eV": "How far joining raises the film's levels against the substrate's, from where a common vacuum level puts them."}, "search": ["the learned potential PET-MAD, with D3's dispersion, relaxed 32 placings, and has a work of separation of 1.68 J/m² for this one", "BP ends, before relaxing and in one cell of its face, in BP, BP at 1.6 Å", "Hf₂N₂S ends, before relaxing and in one cell of its face, in N, Hf at 0.4 Å, S at 2.3 Å"], "other_endings": [], "bonding": "shortest distance across 1.52 Å (N–B, the film's atom first); contacts within 1.17 times their covalent radii and 0.7 Å of both atoms' shortest: N–B 5.2 per nm² at 1.52–1.60 Å, N–P 1.7 per nm² at 1.70 Å, Hf–B 1.7 per nm² at 2.37 Å, Hf–P 8.6 per nm² at 2.56–2.97 Å", "structure": {"cell_A": [[-6.402, 0.0, 0.0], [-3.201, -9.054, 0.0], [0.0, 0.0, 60.48]], "symbols": "B P B P B P B P B P B P B P B P B P B P B P B P B P B P B P B P B P B P B P B P B P B P B P B P B P B P B P B P B P B P B P B P B P B P B P B P B P B P B P B P B P B P B P B P B P B P B P B P B P B P B P B P B P B P B P B P N Hf S Hf N N Hf S Hf N N Hf S Hf N N Hf S Hf N N Hf S Hf N N Hf S Hf N N Hf S Hf N N Hf S Hf N N Hf S Hf N N Hf S Hf N N Hf S Hf N N Hf S Hf N N Hf S Hf N N Hf S Hf N N Hf S Hf N N Hf S Hf N N Hf S Hf N N Hf S Hf N N Hf S Hf N N Hf S Hf N", "substrate_atoms": 112, "positions_from_the_learned_potential_A": [[-4.8, -2.5, 7.61], [-6.4, -3.44, 7.14], [-6.4, -4.52, 8.86], [-4.8, -1.1, 8.88], [-4.8, -2.26, 10.49], [-6.4, -3.4, 10.48], [-6.4, -4.53, 12.08], [-4.8, -1.13, 12.08], [-4.8, -2.26, 13.68], [-6.4, -3.4, 13.68], [-6.4, -4.53, 15.28], [-4.8, -1.13, 15.28], [-4.8, -2.26, 16.88], [-6.4, -3.4, 16.88], [-6.4, -4.53, 18.49], [-4.8, -1.13, 18.49], [-4.8, -2.26, 20.09], [-6.4, -3.4, 20.09], [-6.4, -4.53, 21.69], [-4.8, -1.13, 21.69], [-4.8, -2.27, 23.29], [-6.4, -3.39, 23.3], [-6.41, -4.52, 24.93], [-4.8, -1.14, 24.89], [-4.82, -2.25, 26.51], [-6.39, -3.4, 26.57], [-6.3, -4.72, 28.14], [-5.07, -1.02, 28.03], [-1.6, -2.5, 7.61], [-3.2, -3.44, 7.14], [-3.2, -4.52, 8.86], [-1.6, -1.1, 8.88], [-1.6, -2.26, 10.49], [-3.2, -3.4, 10.48], [-3.2, -4.53, 12.08], [-1.6, -1.13, 12.08], [-1.6, -2.26, 13.68], [-3.2, -3.4, 13.68], [-3.2, -4.53, 15.28], [-1.6, -1.13, 15.28], [-1.6, -2.26, 16.88], [-3.2, -3.4, 16.88], [-3.2, -4.53, 18.49], [-1.6, -1.13, 18.49], [-1.6, -2.26, 20.09], [-3.2, -3.4, 20.09], [-3.2, -4.53, 21.69], [-1.6, -1.13, 21.69], [-1.6, -2.27, 23.28], [-3.2, -3.4, 23.29], [-3.21, -4.52, 24.9], [-1.59, -1.14, 24.88], [-1.59, -2.29, 26.46], [-3.2, -3.35, 26.5], [-3.01, -4.36, 28.15], [-1.63, -1.17, 28.07], [-4.8, -7.02, 7.61], [-6.4, -7.97, 7.14], [-6.4, -9.05, 8.86], [-4.8, -5.63, 8.88], [-4.8, -6.79, 10.49], [-6.4, -7.93, 10.48], [-3.2, 0.0, 12.08], [-4.8, -5.66, 12.08], [-4.8, -6.79, 13.68], [-6.4, -7.92, 13.68], [-3.2, 0.0, 15.28], [-4.8, -5.66, 15.28], [-4.8, -6.79, 16.88], [-6.4, -7.92, 16.88], [-3.2, 0.0, 18.49], [-4.8, -5.66, 18.49], [-4.8, -6.79, 20.09], [-6.4, -7.92, 20.09], [-3.2, 0.0, 21.69], [-4.8, -5.66, 21.69], [-4.81, -6.79, 23.27], [-6.4, -7.92, 23.3], [-3.19, -0.01, 24.91], [-4.82, -5.65, 24.86], [-4.77, -6.8, 26.41], [-6.41, -7.93, 26.52], [-6.43, -9.02, 28.23], [-4.64, -5.67, 27.96], [-8.0, -7.02, 7.61], [-3.2, -7.97, 7.14], [-3.2, -9.05, 8.86], [-8.0, -5.63, 8.88], [-8.0, -6.79, 10.49], [-3.2, -7.93, 10.48], [0.0, 0.0, 12.08], [-8.0, -5.66, 12.08], [-8.0, -6.79, 13.68], [-3.2, -7.92, 13.68], [0.0, 0.0, 15.28], [-8.0, -5.66, 15.28], [-8.0, -6.79, 16.88], [-3.2, -7.92, 16.88], [0.0, 0.0, 18.49], [-8.0, -5.66, 18.49], [-8.0, -6.79, 20.09], [-3.2, -7.92, 20.09], [0.0, 0.0, 21.69], [-8.0, -5.66, 21.69], [-8.0, -6.79, 23.27], [-3.2, -7.92, 23.26], [-6.4, -0.01, 24.83], [-8.01, -5.65, 24.86], [-8.02, -6.82, 26.41], [-3.22, -7.91, 26.39], [-3.37, -8.94, 27.94], [-7.95, -5.71, 27.96], [-7.06, -3.14, 53.34], [-5.99, -4.95, 52.85], [-4.92, -3.14, 50.97], [-7.09, -3.14, 49.11], [-6.01, -4.95, 48.69], [-7.09, -3.14, 46.98], [-6.02, -4.95, 46.56], [-4.95, -3.14, 44.68], [-7.08, -3.14, 42.81], [-6.01, -4.95, 42.39], [-7.09, -3.14, 40.68], [-6.02, -4.95, 40.26], [-4.95, -3.14, 38.39], [-7.08, -3.14, 36.51], [-6.01, -4.95, 36.09], [-7.09, -3.11, 34.38], [-6.04, -4.94, 33.98], [-4.88, -3.12, 32.1], [-7.18, -3.01, 30.12], [-6.19, -4.71, 29.74], [-3.86, -4.95, 53.34], [-2.79, -6.76, 52.85], [-8.12, -4.95, 50.97], [-3.88, -4.95, 49.11], [-2.81, -6.76, 48.69], [-3.89, -4.95, 46.98], [-2.82, -6.76, 46.56], [-8.15, -4.96, 44.68], [-3.88, -4.95, 42.81], [-2.81, -6.76, 42.39], [-3.89, -4.95, 40.68], [-2.82, -6.76, 40.26], [-8.15, -4.96, 38.39], [-3.88, -4.95, 36.51], [-2.81, -6.76, 36.09], [-3.91, -4.97, 34.39], [-2.82, -6.76, 33.99], [-1.74, -4.87, 32.15], [-4.05, -5.06, 30.38], [-2.92, -6.77, 30.16], [-3.86, -8.57, 53.34], [-5.99, -1.33, 52.85], [-8.12, -8.58, 50.97], [-3.88, -8.57, 49.11], [-6.01, -1.33, 48.69], [-3.89, -8.57, 46.98], [-6.02, -1.33, 46.56], [-8.15, -8.58, 44.68], [-3.88, -8.57, 42.81], [-6.01, -1.33, 42.39], [-3.89, -8.57, 40.68], [-6.02, -1.33, 40.26], [-8.15, -8.58, 38.39], [-3.88, -8.57, 36.51], [-6.01, -1.33, 36.09], [-3.91, -8.58, 34.36], [-5.99, -1.33, 33.97], [-8.15, -8.72, 32.05], [-3.96, -8.45, 30.19], [-5.53, -1.73, 29.53], [-7.06, -6.76, 53.34], [-5.99, -8.57, 52.85], [-4.92, -6.76, 50.97], [-7.09, -6.76, 49.11], [-6.01, -8.57, 48.69], [-7.09, -6.76, 46.98], [-6.02, -8.57, 46.56], [-4.95, -6.77, 44.68], [-7.08, -6.76, 42.81], [-6.01, -8.57, 42.39], [-7.09, -6.76, 40.68], [-6.02, -8.57, 40.26], [-4.95, -6.77, 38.39], [-7.08, -6.76, 36.51], [-6.01, -8.57, 36.09], [-7.12, -6.77, 34.4], [-6.04, -8.56, 33.99], [-5.16, -6.76, 32.09], [-7.29, -6.66, 30.3], [-6.21, -8.42, 29.62], [-3.86, -1.33, 53.34], [-2.79, -3.14, 52.85], [-1.72, -1.33, 50.97], [-3.88, -1.33, 49.11], [-2.81, -3.14, 48.69], [-3.89, -1.33, 46.98], [-2.82, -3.14, 46.56], [-1.75, -1.33, 44.68], [-3.88, -1.33, 42.81], [-2.81, -3.14, 42.39], [-3.89, -1.33, 40.68], [-2.82, -3.14, 40.26], [-1.75, -1.33, 38.39], [-3.88, -1.33, 36.51], [-2.81, -3.14, 36.09], [-3.86, -1.33, 34.38], [-2.82, -3.16, 33.99], [-1.65, -1.34, 31.94], [-3.65, -1.44, 30.24], [-2.88, -3.52, 29.49]], "relaxed_positions_A": [[-4.8, -2.5, 7.61], [-6.4, -3.44, 7.14], [-6.4, -4.52, 8.86], [-4.8, -1.1, 8.88], [-4.8, -2.26, 10.49], [-6.4, -3.4, 10.48], [-6.4, -4.53, 12.08], [-4.8, -1.13, 12.08], [-4.8, -2.26, 13.68], [-6.4, -3.4, 13.68], [-6.4, -4.53, 15.28], [-4.8, -1.13, 15.28], [-4.8, -2.26, 16.88], [-6.4, -3.4, 16.88], [-6.4, -4.53, 18.49], [-4.8, -1.13, 18.49], [-4.8, -2.26, 20.09], [-6.4, -3.4, 20.09], [-6.4, -4.53, 21.69], [-4.8, -1.13, 21.69], [-4.8, -2.27, 23.29], [-6.4, -3.39, 23.31], [-6.4, -4.52, 24.93], [-4.8, -1.14, 24.89], [-4.81, -2.24, 26.53], [-6.37, -3.42, 26.6], [-6.29, -4.73, 28.16], [-5.06, -1.03, 28.04], [-1.6, -2.5, 7.61], [-3.2, -3.44, 7.14], [-3.2, -4.52, 8.86], [-1.6, -1.1, 8.88], [-1.6, -2.26, 10.49], [-3.2, -3.4, 10.48], [-3.2, -4.53, 12.08], [-1.6, -1.13, 12.08], [-1.6, -2.26, 13.68], [-3.2, -3.4, 13.68], [-3.2, -4.53, 15.28], [-1.6, -1.13, 15.28], [-1.6, -2.26, 16.88], [-3.2, -3.4, 16.88], [-3.2, -4.53, 18.49], [-1.6, -1.13, 18.49], [-1.6, -2.26, 20.09], [-3.2, -3.4, 20.09], [-3.2, -4.53, 21.69], [-1.6, -1.13, 21.69], [-1.6, -2.27, 23.29], [-3.2, -3.4, 23.3], [-3.21, -4.52, 24.92], [-1.59, -1.15, 24.89], [-1.59, -2.29, 26.5], [-3.2, -3.37, 26.54], [-2.98, -4.37, 28.21], [-1.61, -1.15, 28.09], [-4.8, -7.02, 7.61], [-6.4, -7.97, 7.14], [-6.4, -9.05, 8.86], [-4.8, -5.63, 8.88], [-4.8, -6.79, 10.49], [-6.4, -7.93, 10.48], [-3.2, 0.0, 12.08], [-4.8, -5.66, 12.08], [-4.8, -6.79, 13.68], [-6.4, -7.92, 13.68], [-3.2, 0.0, 15.28], [-4.8, -5.66, 15.28], [-4.8, -6.79, 16.88], [-6.4, -7.92, 16.88], [-3.2, 0.0, 18.49], [-4.8, -5.66, 18.49], [-4.8, -6.79, 20.09], [-6.4, -7.92, 20.09], [-3.2, 0.0, 21.69], [-4.8, -5.66, 21.69], [-4.8, -6.79, 23.28], [-6.4, -7.93, 23.3], [-3.19, -0.02, 24.91], [-4.81, -5.65, 24.87], [-4.77, -6.81, 26.41], [-6.42, -7.94, 26.52], [-6.44, -9.01, 28.24], [-4.66, -5.75, 28.04], [-8.0, -7.02, 7.61], [-3.2, -7.97, 7.14], [-3.2, -9.05, 8.86], [-8.0, -5.63, 8.88], [-8.0, -6.79, 10.49], [-3.2, -7.93, 10.48], [0.0, 0.0, 12.08], [-8.0, -5.66, 12.08], [-8.0, -6.79, 13.68], [-3.2, -7.92, 13.68], [0.0, 0.0, 15.28], [-8.0, -5.66, 15.28], [-8.0, -6.79, 16.88], [-3.2, -7.92, 16.88], [0.0, 0.0, 18.49], [-8.0, -5.66, 18.49], [-8.0, -6.79, 20.09], [-3.2, -7.92, 20.09], [0.0, 0.0, 21.69], [-8.0, -5.66, 21.69], [-8.0, -6.79, 23.28], [-3.2, -7.92, 23.27], [-6.4, -0.02, 24.84], [-8.0, -5.65, 24.87], [-8.02, -6.82, 26.41], [-3.23, -7.92, 26.39], [-3.34, -8.92, 27.97], [-7.93, -5.74, 27.98], [-7.06, -3.05, 53.39], [-5.99, -4.86, 52.9], [-4.92, -3.05, 51.02], [-7.09, -3.05, 49.16], [-6.01, -4.86, 48.74], [-7.09, -3.05, 47.03], [-6.02, -4.86, 46.61], [-4.95, -3.05, 44.73], [-7.08, -3.05, 42.86], [-6.01, -4.86, 42.44], [-7.09, -3.05, 40.73], [-6.02, -4.86, 40.31], [-4.95, -3.05, 38.43], [-7.08, -3.05, 36.56], [-6.01, -4.86, 36.14], [-7.09, -3.01, 34.43], [-6.05, -4.85, 34.02], [-4.86, -3.04, 32.13], [-7.16, -2.93, 30.16], [-6.27, -4.66, 29.76], [-3.86, -4.86, 53.39], [-2.79, -6.67, 52.9], [-8.12, -4.86, 51.02], [-3.88, -4.86, 49.16], [-2.81, -6.67, 48.74], [-3.89, -4.86, 47.03], [-2.81, -6.67, 46.61], [-8.15, -4.87, 44.73], [-3.88, -4.86, 42.86], [-2.81, -6.67, 42.44], [-3.89, -4.86, 40.73], [-2.81, -6.67, 40.31], [-8.15, -4.87, 38.43], [-3.88, -4.86, 36.56], [-2.81, -6.67, 36.14], [-3.91, -4.88, 34.44], [-2.82, -6.67, 34.02], [-1.72, -4.74, 32.24], [-4.12, -4.97, 30.41], [-2.95, -6.65, 30.34], [-3.86, -8.48, 53.39], [-5.99, -1.24, 52.9], [-8.12, -8.49, 51.02], [-3.88, -8.48, 49.16], [-6.01, -1.24, 48.74], [-3.89, -8.48, 47.03], [-6.02, -1.24, 46.61], [-8.15, -8.49, 44.73], [-3.88, -8.48, 42.86], [-6.01, -1.24, 42.44], [-3.89, -8.48, 40.73], [-6.02, -1.24, 40.31], [-8.15, -8.49, 38.43], [-3.88, -8.48, 36.56], [-6.01, -1.24, 36.14], [-3.9, -8.49, 34.4], [-5.98, -1.23, 34.01], [-8.05, -8.66, 32.14], [-4.12, -8.23, 30.1], [-5.47, -1.81, 29.5], [-7.06, -6.67, 53.39], [-5.99, -8.48, 52.9], [-4.92, -6.67, 51.02], [-7.09, -6.67, 49.16], [-6.01, -8.48, 48.74], [-7.09, -6.67, 47.03], [-6.02, -8.48, 46.61], [-4.95, -6.68, 44.73], [-7.08, -6.67, 42.86], [-6.01, -8.48, 42.44], [-7.09, -6.67, 40.73], [-6.02, -8.48, 40.31], [-4.95, -6.68, 38.43], [-7.08, -6.67, 36.56], [-6.01, -8.48, 36.14], [-7.13, -6.68, 34.45], [-6.05, -8.47, 34.01], [-5.21, -6.64, 32.17], [-7.35, -6.61, 30.35], [-6.3, -8.36, 29.61], [-3.86, -1.24, 53.39], [-2.79, -3.05, 52.9], [-1.72, -1.24, 51.02], [-3.88, -1.24, 49.16], [-2.81, -3.05, 48.74], [-3.89, -1.24, 47.03], [-2.81, -3.05, 46.61], [-1.75, -1.24, 44.73], [-3.88, -1.24, 42.86], [-2.81, -3.05, 42.44], [-3.89, -1.24, 40.73], [-2.81, -3.05, 40.31], [-1.75, -1.24, 38.43], [-3.88, -1.24, 36.56], [-2.81, -3.05, 36.14], [-3.86, -1.26, 34.44], [-2.82, -3.08, 34.03], [-1.59, -1.17, 31.93], [-3.64, -1.42, 30.25], [-2.87, -3.49, 29.52]], "largest_force_eV_per_A": 0.023}, "run_times": ["structure search with the learned potential PET-MAD and D3 (212 atoms): 809 s on 16 vCPUs (AMD EPYC).", "r²SCAN+rVV10 potentials and edges of a bulk crystal in our DFT code, 2 runs (2 to 5 atoms): 5 to 6 s each on 16 vCPUs (AMD EPYC, Intel Xeon).", "HSE06 band edges of a bulk crystal in our DFT code, 2 runs (2 to 5 atoms): 7 s each on 16 vCPUs (AMD EPYC, Intel Xeon).", "r²SCAN+rVV10 relaxation of a slab in our DFT code, 3 runs (100 to 212 atoms): 56 to 1,187 s each on 16 vCPUs (AMD EPYC, Intel Xeon).", "r²SCAN+rVV10 single point of a slab in our DFT code, 3 runs (100 to 212 atoms): 44 to 454 s each on 16 vCPUs (AMD EPYC)."]}